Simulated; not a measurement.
{"series": "Adsorption of InMe3 on monoclinic HfO₂(001)", "what_changes": "how the surface is ended", "about": "These values are gathered from the members' own records, and the series may have further members that aren't given here. A pair of members is compared in the methods that have both. The methods disagree on it if two put it in opposite orders, each by more than any stated margin, and it's otherwise too close to tell if one is within that margin. Signs are counted likewise. A percentage is null where the mean size is within the margin. Agreement between methods doesn't show that they're right.", "quantities": [{"quantity": "adsorption energy, in eV", "methods_and_checks": ["Plane-wave PAW DFT, with one adsorbate in a periodic slab's cell. A learned potential proposed the poses, r²SCAN+rVV10 relaxed the best, and the other functionals took its lowest structure, which they relaxed again on metals and left as it was elsewhere, so another form may be lower in them. Each value is for the lowest structure found in which the adsorbate stays whole, counted from the clean slab and the free adsorbate, and is negative for binding. A member that reacted in every start, or in effect in its lowest structure, is missing. Reactions weren't searched for and no barrier was calculated, so a member with no remark on a lower product may be only metastable too. Members can also differ in their cell, as each one's coverage shows, and unlike surfaces in their slab's thickness and in how fully they're ended."], "members": [{"member": "bare monoclinic HfO₂(001)", "note": "0.9 per nm²; C bonded to the surface's Hf at 2.38 Å; counted from a metastable form of the clean slab; its class is unchecked against measurements", "r²SCAN+rVV10": -1.69, "rev-vdW-DF2": -1.3, "RPBE-D3": -1.18, "HSE06-D3": -1.74, "ωB97M-V": -1.69}, {"member": "fluorinated monoclinic HfO₂(001), with 7.6 bridging F per nm²", "note": "0.9 per nm²; C bonded to the surface's Hf at 2.46 Å; counted from a metastable form of the clean slab; its class is unchecked against measurements", "r²SCAN+rVV10": -1.23, "rev-vdW-DF2": -0.88, "RPBE-D3": -0.74, "HSE06-D3": -1.25, "ωB97M-V": -1.24}, {"member": "aminated monoclinic HfO₂(001), with 3.8 bridging NH₂ and 3.8 bridging OH per nm²", "note": "0.9 per nm²; In bonded to the surface's O at 2.32 Å; counted from a metastable form of the clean slab; its class is unchecked against measurements", "r²SCAN+rVV10": -1.17, "rev-vdW-DF2": -0.87, "RPBE-D3": -0.94, "HSE06-D3": -1.27, "ωB97M-V": -1.22}, {"member": "hydroxylated monoclinic HfO₂(001), with 7.6 bridging OH per nm²", "note": "0.9 per nm²; In bonded to the surface's O at 2.29 Å; its class is unchecked against measurements", "r²SCAN+rVV10": -1.22, "rev-vdW-DF2": -0.9, "RPBE-D3": -0.87, "HSE06-D3": -1.28, "ωB97M-V": -1.24}], "agreement": {"margin": 0.05, "all methods": {"on_each_member's_sign": {"agree": 4, "disagree": 0}, "on_each_pair's_order": {"agree": 3, "disagree": 1, "too_close_to_tell": 2}}, "rev-vdW-DF2 against r²SCAN+rVV10": {"on_each_member's_sign": {"agree": 4, "disagree": 0}, "on_each_pair's_order": {"agree": 3, "disagree": 0, "too_close_to_tell": 3}, "mean_difference": 0.34, "mean_absolute_difference_as_percent_of_the_mean_size": 25.6, "mean_absolute_difference_in_changes_between_members_as_percent_of_their_mean_size": 19.1}, "RPBE-D3 against r²SCAN+rVV10": {"on_each_member's_sign": {"agree": 4, "disagree": 0}, "on_each_pair's_order": {"agree": 3, "disagree": 1, "too_close_to_tell": 2}, "mean_difference": 0.395, "mean_absolute_difference_as_percent_of_the_mean_size": 29.8, "mean_absolute_difference_in_changes_between_members_as_percent_of_their_mean_size": 62.4}, "HSE06-D3 against r²SCAN+rVV10": {"on_each_member's_sign": {"agree": 4, "disagree": 0}, "on_each_pair's_order": {"agree": 3, "disagree": 0, "too_close_to_tell": 3}, "mean_difference": -0.0575, "mean_absolute_difference_as_percent_of_the_mean_size": 4.3, "mean_absolute_difference_in_changes_between_members_as_percent_of_their_mean_size": 15.9}, "ωB97M-V against r²SCAN+rVV10": {"on_each_member's_sign": {"agree": 4, "disagree": 0}, "on_each_pair's_order": {"agree": 3, "disagree": 0, "too_close_to_tell": 3}, "mean_difference": -0.02, "mean_absolute_difference_as_percent_of_the_mean_size": 1.5, "mean_absolute_difference_in_changes_between_members_as_percent_of_their_mean_size": 10.2}}}]}